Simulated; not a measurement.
{"material": "F-43m TiPtGe(100) on Fm-3m NaBr(100)", "family": "junctions of semiconductors and insulators", "design": {"substrate": "NaBr", "film": "TiPtGe", "fit": 1}, "method": "One abrupt interface between two stoichiometric slabs in vacuum, at 0 K, with the film strained to the substrate. Indices are on the axes of each space group's standard setting. Each crystal was relaxed beforehand in r²SCAN+rVV10 in VASP. The learned potential PET-MAD ranked its faces and endings, and with D3 chose the arrangement, and but for magnetic metals and some other magnets set the film's thinning and inner displacements and each slab's far face, which DFT holds as they are. r²SCAN+rVV10 in our DFT code (PAW, 480 eV, dipole correction) relaxed up to 6 Å on each side of the interface, and the same atoms of each slab alone, for up to three pairs of endings. The values are those of the pair with the highest work of separation less the cost of its two cuts, which is the potential's less what the bare slabs gain in DFT. Band edges are those of the unstrained bulk crystals in HSE06, plus any spin–orbit shift from r²SCAN in VASP, lined up by the atoms' potentials in each slab's middle, and followed to the interface along any field there.", "check_against_measurements": {"summary": "The valence offsets were compared with published measurements on 103 pairs, whatever face was measured, and the conduction offsets on 40, many of them derived from measured gaps. They were 0.91 and 0.93 eV off (root mean square). Half of the valence offsets were within 0.38 eV, but 19 missed by over 1 eV, and the worst by 3.9 eV. Sorted afterwards, those with a face that is said to be made neutral by a partly filled plane, or with a warning of a field, did no better than predicting no change, and those with a gap of over 6 eV were about 1.2 eV off. The work and the dipole are unchecked. About a fifth of the library was added after this comparison: most of its magnets, ordered alloys and semimetals, every crystal of over 24 atoms, and those with Pr, Nd or a noble gas.", "properties": {"valence offset": {"bar": "missed, with a mean error in a change of 0.92 eV, against a bar of 0.35 and 1.76 for predicting no change", "least_change_taken_as_resolved": "0.95 eV"}, "conduction offset": {"bar": "missed, with a mean error in a change of 0.70 eV, against a bar of 0.35 and 1.42 for predicting no change", "least_change_taken_as_resolved": "0.95 eV"}}}, "known_limit": "Our DFT code often warns that a k-mesh, which is shifted off Γ, lacks the crystal's symmetry. For 107 bulk crystals with that warning, the HSE06 gaps were within 0.1 eV of VASP's. Its effect on the slabs is untested.", "warnings": ["Nothing tests how far the two crystals would react in time, or whether this interface could be grown. Other faces, endings or oxygen contents can give very different values."], "caution": "Some of these results are doubtful; see the notes after them.", "substrate": {"formula": "NaBr", "space_group": "Fm-3m", "lattice_lengths_A": [5.89, 5.89, 5.89], "face": "(100)", "cells_in_the_ending": 1, "outer_planes_before_relaxing": "NaBr, NaBr at 2.9 Å", "on_the_relaxed_bare_face": "each element's outermost atom lies at a depth of 0.0 Å for Br and 0.1 Å for Na", "hse06_gap_eV": 5.34, "r2scan_rvv10_gap_without_spin_orbit_coupling_eV": 5.01, "spin_orbit_coupling_included": true, "bare_ionisation_energy_eV": 6.86, "bare_electron_affinity_eV": 1.52}, "film": {"formula": "TiPtGe", "space_group": "F-43m", "lattice_lengths_A": [5.937, 5.937, 5.937], "face": "(100)", "cells_in_the_ending": 2, "outer_planes_before_relaxing": "Pt, Ti₂Ge₂ at 1.5 Å, Pt₂ at 3.0 Å", "on_the_relaxed_bare_face": "each element's outermost atom lies at a depth of 0.0 Å for Pt, 1.1 Å for Ge and 1.2 Å for Ti", "note": "The lattice lengths are the unstrained crystal's, and the bare levels the strained film's.", "hse06_gap_eV": 1.5, "r2scan_rvv10_gap_without_spin_orbit_coupling_eV": 1.1, "spin_orbit_coupling_included": true, "bare_ionisation_energy_eV": 4.86, "bare_electron_affinity_eV": 3.36}, "fit": "2 cells of TiPtGe(100) on 2 of NaBr(100), with [001] along [001], in 34.7 Å² and 76 atoms; the film is strained by −0.8% and −0.8% in the plane and +1.0% along its normal", "values": {"valence_offset_eV": 3.9, "conduction_offset_eV": 0.07, "work_of_separation_J_per_m2": 0.81, "shortest_distance_across_A": 2.89, "interface_dipole_eV": 1.9, "alignment": "between types I and II, as the two conduction edges are nearly level"}, "standard_errors": {}, "definitions": {"valence_offset_eV": "The film's valence edge less the substrate's.", "conduction_offset_eV": "The film's conduction edge less the substrate's.", "work_of_separation_J_per_m2": "The energy to part the interface into two relaxed slabs, with the film still strained.", "shortest_distance_across_A": "The shortest distance between an atom of the substrate and one of the film.", "interface_dipole_eV": "How far joining raises the film's levels against the substrate's, from where a common vacuum level puts them."}, "search": ["the learned potential PET-MAD, with D3's dispersion, relaxed 32 placings, and has a work of separation of 0.99 J/m² for this one", "NaBr ends, before relaxing and in one cell of its face, in NaBr, NaBr at 2.9 Å", "TiPtGe(100) is made neutral by a partly filled outer plane, and ends, before relaxing and in 2 cells of its face, in Pt, Ti₂Ge₂ at 1.5 Å, Pt₂ at 3.0 Å"], "other_endings": [], "bonding": "shortest distance across 2.89 Å (Pt–Br, the film's atom first); contacts within 1.17 times their covalent radii and 0.7 Å of both atoms' shortest: Pt–Br 5.8 per nm² at 2.89–2.90 Å, Pt–Na 5.8 per nm² at 2.94 Å, Ti–Br 5.8 per nm² at 3.12 Å, Ge–Na 5.8 per nm² at 3.12–3.13 Å", "structure": {"cell_A": [[4.165, 4.165, 0.0], [-4.165, 4.165, 0.0], [0.0, 0.0, 56.0]], "symbols": "Na Br Na Br Na Br Na Br Na Br Na Br Na Br Na Br Na Br Na Br Na Br Na Br Na Br Na Br Pt Ti Ge Ti Ge Pt Pt Ti Ge Ti Ge Pt Pt Ti Ge Ti Ge Pt Pt Ti Ge Ti Ge Pt Pt Ti Ge Ti Ge Pt Pt Ti Ge Ti Ge Pt Pt Ti Ge Ti Ge Pt Pt Ti Ge Ti Ge Pt", "substrate_atoms": 28, "positions_from_the_learned_potential_A": [[0.0, 8.33, 6.71], [-2.08, 6.24, 6.58], [-2.07, 6.25, 9.57], [-0.0, 8.33, 9.61], [0.0, 0.0, 12.54], [2.08, 2.08, 12.54], [2.08, 2.08, 15.49], [0.0, 0.0, 15.49], [0.0, 0.0, 18.43], [2.08, 2.08, 18.43], [-2.08, 6.25, 21.3], [-4.16, 4.16, 21.43], [0.02, 0.04, 24.29], [2.0, 2.08, 24.41], [0.0, 4.16, 6.71], [2.08, 6.24, 6.58], [-2.07, 2.08, 9.57], [-0.0, 4.16, 9.61], [-0.0, 4.16, 12.54], [-2.08, 2.08, 12.54], [2.08, 6.25, 15.49], [-0.0, 4.16, 15.49], [-0.0, 4.16, 18.43], [2.08, 6.25, 18.43], [-2.06, 2.08, 21.3], [0.01, 4.17, 21.43], [0.03, 4.13, 24.29], [-1.95, 2.09, 24.4], [0.04, 2.1, 49.42], [0.04, 4.37, 48.3], [2.0, 6.26, 48.39], [0.04, 8.15, 48.3], [-1.92, 6.26, 48.38], [-2.05, 4.18, 46.81], [2.12, 4.18, 46.81], [-2.04, 6.26, 45.35], [-4.13, 4.18, 45.33], [-2.05, 2.1, 45.36], [0.04, 4.18, 45.33], [0.04, 2.09, 43.85], [0.04, 6.26, 43.85], [0.04, 4.18, 42.35], [-2.05, 2.09, 42.35], [-4.13, 4.18, 42.35], [-2.05, 6.26, 42.35], [-2.05, 4.18, 40.85], [2.12, 4.18, 40.85], [-2.05, 6.26, 39.35], [-4.13, 4.18, 39.35], [-2.05, 2.09, 39.35], [0.04, 4.18, 39.35], [0.04, 2.09, 37.86], [0.04, 6.26, 37.86], [0.04, 4.18, 36.36], [-2.05, 2.09, 36.36], [-4.13, 4.18, 36.36], [-2.05, 6.26, 36.36], [-2.05, 4.18, 34.86], [2.12, 4.18, 34.86], [-2.05, 6.26, 33.36], [-4.13, 4.18, 33.36], [-2.05, 2.09, 33.36], [0.04, 4.18, 33.36], [0.04, 2.09, 31.86], [0.04, 6.26, 31.86], [0.04, 4.18, 30.37], [-2.04, 2.09, 30.38], [-4.13, 4.18, 30.37], [-2.05, 6.26, 30.38], [-2.05, 4.18, 28.89], [2.12, 4.17, 28.89], [1.92, 2.09, 27.35], [0.03, 0.14, 27.41], [-1.85, 2.09, 27.36], [0.03, 4.04, 27.41], [0.04, 6.25, 26.29]], "relaxed_positions_A": [[0.0, 8.33, 6.71], [-2.08, 6.24, 6.58], [-2.07, 6.25, 9.57], [-0.0, 8.33, 9.61], [0.0, 0.0, 12.54], [2.08, 2.08, 12.54], [2.08, 2.08, 15.49], [0.0, 0.0, 15.49], [0.0, 0.0, 18.43], [2.08, 2.08, 18.43], [-2.07, 6.25, 21.36], [-4.15, 4.17, 21.38], [0.02, 0.09, 24.3], [2.06, 2.09, 24.33], [0.0, 4.16, 6.71], [2.08, 6.24, 6.58], [-2.07, 2.08, 9.57], [-0.0, 4.16, 9.61], [0.0, 4.16, 12.54], [-2.08, 2.08, 12.54], [2.08, 6.25, 15.49], [0.0, 4.16, 15.49], [0.0, 4.16, 18.43], [2.08, 6.25, 18.43], [-2.08, 2.08, 21.36], [0.01, 4.17, 21.38], [0.02, 4.09, 24.3], [-2.01, 2.09, 24.32], [0.03, 2.09, 49.49], [0.03, 4.37, 48.37], [1.99, 6.26, 48.46], [0.03, 8.14, 48.37], [-1.93, 6.26, 48.45], [-2.05, 4.17, 46.88], [2.11, 4.17, 46.88], [-2.04, 6.26, 45.42], [-4.13, 4.17, 45.4], [-2.05, 2.09, 45.43], [0.03, 4.17, 45.4], [0.03, 2.09, 43.92], [0.03, 6.25, 43.92], [0.03, 4.17, 42.42], [-2.05, 2.09, 42.42], [-4.13, 4.17, 42.42], [-2.05, 6.25, 42.42], [-2.05, 4.17, 40.92], [2.11, 4.17, 40.92], [-2.05, 6.25, 39.42], [-4.13, 4.17, 39.42], [-2.05, 2.09, 39.42], [0.03, 4.17, 39.42], [0.03, 2.09, 37.93], [0.03, 6.25, 37.93], [0.03, 4.17, 36.43], [-2.05, 2.09, 36.43], [-4.13, 4.17, 36.43], [-2.05, 6.25, 36.43], [-2.05, 4.17, 34.93], [2.11, 4.17, 34.93], [-2.05, 6.25, 33.43], [-4.13, 4.17, 33.43], [-2.05, 2.09, 33.43], [0.03, 4.17, 33.43], [0.03, 2.09, 31.93], [0.03, 6.25, 31.93], [0.03, 4.17, 30.44], [-2.05, 2.09, 30.44], [-4.14, 4.17, 30.44], [-2.06, 6.25, 30.44], [-2.05, 4.17, 28.97], [2.11, 4.17, 28.97], [1.96, 2.09, 27.44], [0.03, 0.15, 27.42], [-1.91, 2.09, 27.44], [0.03, 4.03, 27.42], [0.03, 6.25, 26.29]], "largest_force_eV_per_A": 0.049}, "notes_on_the_results": {"warnings": ["Alone, the slab of TiPtGe has states deep in its gap, as a face that isn't fully reconstructed does. Its bare levels, the dipole and the work may therefore be far from a real surface's, and so may the line-up where the crystals hardly bond.", "The joined cell has next to no gap in r²SCAN, so the offsets depend on how the states there are filled."]}, "run_times": ["structure search with the learned potential PET-MAD and D3 (76 atoms): 143 s on 16 vCPUs (AMD EPYC).", "r²SCAN+rVV10 potentials and edges of a bulk crystal in our DFT code, 2 runs (2 to 3 atoms): 4 to 5 s each on 16 vCPUs (AMD EPYC).", "HSE06 band edges of a bulk crystal in our DFT code, 2 runs (2 to 3 atoms): 5 to 8 s each on 16 vCPUs (AMD EPYC).", "r²SCAN+rVV10 relaxation of a slab in our DFT code, 3 runs (28 to 76 atoms): 34 to 430 s each on 16 vCPUs (Intel Xeon).", "r²SCAN+rVV10 single point of a slab in our DFT code, 3 runs (28 to 76 atoms): 17 to 66 s each on 16 vCPUs (AMD EPYC, Intel Xeon)."]}